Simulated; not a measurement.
{"reaction": "Ru(cymene) + HI → RuH(cymene)I", "what": "Oxidative addition in the gas: the metal inserts into the I–H bond of HI.", "abbreviations": {"cymene": "p-cymene, C10H14"}, "about": "One reaction of two uncharged molecules in the gas. The first is a precursor for atomic layer or chemical vapour deposition, a fragment of one or the product of its earlier exchanges, and the other a co-reactant, etchant, by-product or radical that it may meet. Such reactions run where doses overlap, and are only analogues of those on a surface. The reaction was listed by rule, so the same pair may react faster in another way, and its molecules may never have been made. Each is taken as a monomer, though some, such as BH3 and many of Al's, dimerise. Formulas show which atoms are joined, and no multiple bonds.", "method": {"program": "PySCF 2.15.1, in Gaussian basis sets with density fitting. Elements beyond Kr have scalar-relativistic core potentials, and lighter ones no relativity.", "search": "The learned potential OrbMol-v2 searched each molecule's shapes, conformers and spins. It sought the path from random guesses with the bonds half made, and by drawing the free molecules together, and followed each saddle down on both sides. Isomers of one complex are taken to interconvert freely.", "structures": "The lowest few forms of each molecule and the lowest path's saddles were relaxed in ωB97X-D3(BJ), in def2-TZVP with def2-SVP on C and H. So were that path's intermediates, and the reactants' complex and the deepest one where the potential binds them by over 34 kJ/mol, in one whole spin. That functional also gave the harmonic vibrations (by finite differences), the dipoles, the Mayer bond orders and the Hirshfeld charges, whose free atoms are spherical, spin-restricted Hartree–Fock ones. A structure that is marked as repeated is ωB97X-V's instead, as are its vibrations.", "energies": "Single points on those structures in def2-TZVPD, with no counterpoise correction. ωB97M-V is the main method, and each molecule has the spin that is lowest in it. Open shells are unrestricted, and so is a singlet saddle, pair's complex or molecule with a partly filled d shell, where ωB97X-D3(BJ) finds that lower. Those states were tested for stability only in that functional, from which the others start. The d⁰ molecules of Cr, Ru and Os were tested too, unless a doubt says otherwise, but are taken as open shells only where all four functionals prefer that by 8 kJ/mol or more, since exact exchange favours it. Other singlet molecules are restricted and untested. r²SCAN has no exact exchange, and usually puts barriers too low. Spin–orbit coupling is left out, but for the levels of free O, OH and halogen atoms, which are from separate first-order PBE0 runs in our DFT code.", "thermal_terms": "Ideal gases at 1 bar, of rigid rotors with unscaled harmonic vibrations, each in one conformer. The entropy of modes under about 100 cm⁻¹ is damped by Grimme's formula. All the methods share these terms.", "rates": "Transition-state theory from the free reactants over each saddle, with Eckart's tunnelling. That is in series with their meeting, as hard spheres 5 Å across, and with the products' parting, by detailed balance with such a meeting (or for a single product, with its falling apart at kT/h). They're forward rates, in the limit of high pressure, with any complex in a steady state. An error of 10 kJ/mol changes one eightfold at 300 °C. The shared entropies' error can be tenfold too, and isn't in the spread."}, "known_errors": ["Against measurements on small molecules, ωB97M-V missed three of our five marks. Its reaction enthalpies are off by 7 kJ/mol on average (8%) in 27 cases with no transition metal, which passed, and by 20 (24%) in 14 with one, which missed. Its 16 rates of abstraction are off threefold on average, which passed. Its 12 other rates are off twentyfold, and their changes between like cases by 106%, which missed. The worst are its only two of transition metals: Ti(NMe2)4 with NH3 is ten million times too slow, for no known reason, and Fe(CO)4 with H2, which changes spin, 20,000 times too fast. Its 20 activation energies are off by 7 kJ/mol (42%), which missed. In that order CCSD(T), which lacks that Ti case, is off by 6%, 16%, elevenfold, eightfold and 21%. Four more cases have no calculated rate. Nearly all the rates are of silanes and germanes, and none is of Mo, W, Ru, Rh or Ir, nor of an exchange between centres, a silylation, an addition to an oxo or a transfer of O.", "In 47 random cases with a rate, most of them small, a separate search from other random starts gave one over ten times higher in 1 (2%), by 300,000 times, and over ten times lower in 2.", "DFT refines only the potential's lowest saddle for a stage, unless that fails. "], "molecules": {"Ru(cymene)": {"repeated": "So it was repeated in ωB97X-V, which gave any structure and vibrations here. ", "spin": "triplet", "other_spins_over_it_kJ_mol": {"singlet, as one determinant that mixes spins (⟨S²⟩ is 1.01 in ωB97M-V), so the pure spin's gap can be twice this": {"ωB97M-V": 33.0, "PW6B95-D3(BJ)": 28.9, "PBE0-D3(BJ)": 31.7, "r²SCAN-D4": 36.2}}, "charges_e": ["Ru +0.19"], "dipole_D": 0.45, "symmetry_number": 1}, "HI": {"spin": "singlet", "reacting_bonds": ["I–H 1.61 Å, order 0.99"], "charges_e": ["I -0.06"], "dipole_D": 0.51, "symmetry_number": 1}, "RuH(cymene)I": {"spin": "singlet", "reacting_bonds": ["Ru–I 2.57 Å, order 1.00", "Ru–H 1.60 Å, order 0.92"], "charges_e": ["Ru +0.27"], "dipole_D": 6.71, "symmetry_number": 1}}, "the_parted_bond_in_the_product": "I–H 2.95 Å, order 0.02", "reaction_enthalpy_at_298_K_kJ_mol": {"ωB97M-V": -269.9, "PW6B95-D3(BJ)": -274.6, "PBE0-D3(BJ)": -279.2, "r²SCAN-D4": -303.4, "range": "33.5 kJ/mol, 12% of their mean size", "signs": "agree"}, "of_which_zero_point_kJ_mol": 14.7, "reaction_entropy_at_298_K_J_mol_K": -160.7, "ωB97M-V_reaction_free_energy_at_1_bar_kJ_mol": {"100 °C": -209.5, "200 °C": -192.6, "300 °C": -175.7, "400 °C": -158.8}, "paths": [{"whole_spin": "singlet", "tries": 88, "path": "The lowest found. A lower one may exist.", "stages": [{"no_barrier": "On the potential the free reactants can fall together into the product with no barrier. ωB97X-D3(BJ) single points at 24 places on that approach, from +54 to -304 kJ/mol over those molecules in their lowest spins, show none over 4 kJ/mol, though one between two of them wouldn't show, and that functional and basis tend to bind more than ωB97M-V does."}]}, {"whole_spin": "triplet", "tries": 208, "path": "The lowest found. A lower one may exist.", "stages": [{"saddle_between": "the reactants' complex and the product, by descents on the potential, whose saddle is like this one", "imaginary_mode_cm-1": "568i", "enthalpy_over_the_free_reactants_at_298_K_kJ_mol": {"ωB97M-V": -64.4, "PW6B95-D3(BJ)": -66.5, "PBE0-D3(BJ)": -72.5, "r²SCAN-D4": -81.4, "range": "17.0 kJ/mol, 24% of their mean size", "signs": "agree"}, "of_which_zero_point_kJ_mol": 3.1, "entropy_at_298_K_J_mol_K": -131.5, "parting": ["I–H 1.63 Å, order 0.90"], "forming": ["Ru–I 2.67 Å, order 0.52", "Ru–H 2.63 Å, order 0.07"], "charge_on_the_first_reactants_atoms_e": -0.12, "spin_on_them": 1.83, "structure_Å": "Ru 0.00 0.00 0.00; C 0.29 1.81 -2.86; H -0.79 1.86 -3.04; H 0.59 2.73 -2.35; H 0.80 1.77 -3.84; C 0.64 0.60 -2.03; C -0.12 -0.61 -2.13; H -1.00 -0.64 -2.78; C 0.23 -1.76 -1.37; H -0.38 -2.66 -1.44; C 1.34 -1.74 -0.48; C 1.71 -2.99 0.31; H 0.80 -3.62 0.33; C 2.09 -2.69 1.76; H 2.25 -3.63 2.32; H 3.03 -2.12 1.82; H 1.31 -2.11 2.27; C 2.81 -3.77 -0.42; H 2.51 -4.02 -1.45; H 3.04 -4.71 0.11; H 3.74 -3.17 -0.47; C 2.11 -0.54 -0.38; H 2.97 -0.49 0.29; C 1.76 0.61 -1.15; H 2.36 1.52 -1.05; I -1.53 -0.22 2.18; H -0.50 1.04 2.36"}], "lowest_complexes_found": [{"what": "the reactants' complex", "enthalpy_over_the_free_reactants_at_298_K_kJ_mol": {"ωB97M-V": -74.3, "PW6B95-D3(BJ)": -77.2, "PBE0-D3(BJ)": -84.6, "r²SCAN-D4": -93.2, "range": "18.9 kJ/mol, 23% of their mean size", "signs": "agree"}, "entropy_at_298_K_J_mol_K": -133.0, "parting": ["I–H 1.62 Å, order 0.93"], "forming": ["Ru–I 2.62 Å, order 0.59", "Ru–H 3.53 Å, order 0.03"], "charge_on_the_first_reactants_atoms_e": -0.11, "spin_on_them": 1.88}]}], "rates": {"whole_spin": "singlet", "no_saddle": "The methods enter only by the reaction's free energy, so their agreement says nothing of the rate's error.", "°C": [100, 200, 300, 400], "log10_rate_constant_cm3_per_molecule_and_s": {"hard spheres": [-9.6, -9.6, -9.5, -9.5]}, "ωB97M-V_log10_chance_per_collision": [0.0, 0.0, 0.0, 0.0], "ωB97M-V_limited_at_300_°C_by": "the reactants' meeting, so this is only a ceiling, and the need to line up can make the real rate far lower"}, "doubts": ["A single product has to lose its energy in collisions, so at a reactor's low pressure the rate can be far lower, or the product may fall apart in another way.", "Some of these results are doubtful; see the notes after them."], "notes_on_the_results": {"doubts": ["The rate is the singlet path's, which the reactants in their lowest spins can reach only by a change of spin. That crossing wasn't calculated, and can make it far slower."]}, "run_times": ["search over shapes, conformers and spins, with the learned potential OrbMol-v2, 2 runs (25 to 27 atoms): 187 to 196 s each on 16 vCPUs (AMD EPYC).", "ωB97X-D3(BJ) relaxations and vibrations, and single points in four functionals, in PySCF, 2 runs (25 to 27 atoms): 4,987 to 7,043 s each on 16 vCPUs (AMD EPYC).", "search over shapes, conformers and spins, with the learned potential OrbMol-v2 (2 atoms): 7 s on 4 vCPUs (Intel Xeon).", "ωB97X-D3(BJ) relaxations and vibrations, and single points in four functionals, in PySCF (2 atoms): 11 s on 4 vCPUs (AMD EPYC).", "search for a reaction's path, with the learned potential OrbMol-v2, 3 runs (27 atoms): 807 to 965 s each on 16 vCPUs (AMD EPYC).", "ωB97X-D3(BJ) single points along a path, in PySCF (27 atoms): 2,691 s on 16 vCPUs (AMD EPYC).", "ωB97X-D3(BJ) saddle search and vibrations, and single points in four functionals, in PySCF (27 atoms): 4,183 s on 16 vCPUs (AMD EPYC).", "ωB97X-D3(BJ) relaxation of a complex, its vibrations, and single points in four functionals, in PySCF (27 atoms): 5,334 s on 16 vCPUs (AMD EPYC).", "ωB97X-V relaxations and vibrations, and single points in four functionals, in PySCF (25 atoms): 3,333 s on 32 vCPUs (Intel Xeon)."]}